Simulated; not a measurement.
{"formula": "BaLaAs2S6", "space_group": "P2_1/c", "property": "band gap", "method": {"name": "HSE06, without phonons or spin–orbit coupling, but for the values that name the coupling", "program": "dft", "known_error": "In our tests on 150 semiconductors to which it gave 1 to 4 eV, HSE06 missed the measured gap by 0.3 eV on average, and was up to about 1 eV too narrow in ionic ones."}, "notes": ["HSE06's band edges were sought on its k-mesh, at points where the ground state's bands lie at or near their edges, and where its own levels pointed to a narrower gap. So a place that symmetry doesn't fix is usually taken from those bands, and is only rough.", "Coordinates of k are in the reciprocal axes of the conventional cell."], "values": {"band_gap_eV": 2.35, "gap_type": "indirect", "valence_top_at": "near k = (0.49, 0, 0.25)", "conduction_bottom_at": "zone-boundary point k = (0, 0.5, 0)", "least_direct_gap_eV": 2.84, "least_direct_gap_at": "near k = (0.49, 0, 0.25)", "band_gap_with_spin_orbit_eV": 2.34}, "structure": {"cell": {"a": 4.368, "b": 14.414, "c": 15.659, "beta": 93.63}, "sites": [["Ba", "4e", 0.2338, 0.1939, 0.1816], ["La", "4e", 0.2881, 0.1303, 0.9064], ["As", "4e", 0.3423, 0.5431, 0.8042], ["As", "4e", 0.3821, 0.6402, 0.0142], ["S", "4e", 0.1578, 0.0106, 0.0536], ["S", "4e", 0.2394, 0.1685, 0.3869], ["S", "4e", 0.2466, 0.6757, 0.7229], ["S", "4e", 0.2662, 0.7108, 0.4712], ["S", "4e", 0.2942, 0.0989, 0.5949], ["S", "4e", 0.3291, 0.5226, 0.2835]], "relaxed_in": "r²SCAN+rVV10", "starting_structure": "a guess, made by putting other elements into another crystal's structure, and relaxing or resizing it with learned potentials"}, "ground_state": {"method": "r²SCAN+rVV10", "program": "dft", "energy_above_hull_meV_per_atom": 0, "band_gap_eV": 1.83, "magnetic_order": "none"}, "notes_on_the_results": {"notes": ["The gap with spin–orbit coupling is HSE06's, less the 0.01 eV that the coupling takes from the gap in r²SCAN on this structure."]}, "run_times": {"this_property": ["HSE06 single point with band energies (40 atoms, 6 k-points, bands at 8 k-points): 40 s on 32 vCPUs (AMD EPYC).", "r²SCAN single point, 2 runs (40 atoms): 11 s (12 k-points) and 21 s (40 k-points) on 16 vCPUs (AMD EPYC).", "r²SCAN single point with band energies, 3 runs (40 atoms, 12 k-points): from 27 s (bands at 33 k-points) to 42 s (bands at 40 k-points) on 16 vCPUs (AMD EPYC), summing to 1.7 min.", "r²SCAN+SOC single point with band energies (40 atoms, 12 k-points, with a search for the band edges over many further k-points): 89 s on 16 vCPUs (AMD EPYC).", "Together these used 81 vCPU-minutes.", "Of these, the runs added for a study of the band edges with spin–orbit coupling (methods run: r²SCAN, r²SCAN+SOC) used 59 vCPU-minutes.", "A calculation may also rest on runs that weren't added for it."]}}